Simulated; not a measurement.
{"formula": "Na2PtTeO6", "space_group": "P-31c", "property": "lattice thermal conductivity", "of": {"temperature_K": 600}, "method": {"name": "the phonons' Boltzmann equation with three-phonon, four-phonon and isotope scattering, and wave-like tunnelling between branches, on forces from r²SCAN", "program": "The DFT code, phono3py 4.13 and FourPhonon 1.3, with our own scripts for the force constants", "known_error": "In our test of r²SCAN near 300 K on 44 crystals that are bonded in three dimensions, it lay typically 13% above single crystals' measured values and 50% above polycrystals', and one in ten was off by a factor of 2."}, "notes": ["The crystal is taken as perfectly ordered, and any mixing of its elements on one kind of site, as in a solid solution, would usually lower the conductivity, and greatly if their masses differ widely.", "The conductivity is a mean over directions, for the perfect lattice as it is at 0 K, whether or not that survives to this temperature.", "The force constants were fitted to the forces in 70 randomly displaced supercells, with Born charges found by perturbation theory with r²SCAN.", "The strongest bonds set the cubic forces' share, which says little of a loosely held atom.", "The carriers' medians are weighted by the heat that each mode carries, and that of the free path needn't be the product of the other two. These medians follow whichever modes still carry the heat, so more scattering can raise them.", "The carriers' speed along a direction is only its part that way, and the figures that name no direction are of the mean.", "Branches are counted from the lowest at each wavevector.", "The phonons' mesh has 405 wavevectors, and a listed mode's share of the heat is that of all its equivalent wavevectors together. The modes nearest Γ also stand for the longer waves that the mesh misses, so their shares, and those of the lowest frequencies, depend on the mesh. The four-phonon rates are sampled at random, so the lifetime and share of a mode that is scattered mostly that way can be far off.", "Tunnelling between branches is in the conductivity, and is left out of the shares of the heat and of the medians.", "Wavevectors q are in the reciprocal axes of the conventional cell.", "The values leave out spin–orbit coupling.", "The remaining notes are on the crystal's structure and ground state.", "In our tests on compounds of Rh, Ir, Pd, Pt or Au with oxygen or a halogen, the gap in r²SCAN was typically 30 to 50% narrower than HSE06's, which may itself be too wide."], "caution": "Some of these results are doubtful; see the notes after them.", "structure": {"cell": {"a": 5.258, "c": 10.469}, "sites": [["Na", "4f", "1/3", "2/3", 0.5356], ["Pt", "2c", "1/3", "2/3", 0.25], ["Te", "2a", 0, 0, 0.25], ["O", "12i", 0.0337, 0.3251, 0.1462]], "relaxed_in": "r²SCAN", "starting_structure": "a guess, made by putting other elements into another crystal's structure, and relaxing or resizing it with learned potentials"}, "values": {"conductivity_W_per_m_K": 4.1, "conductivity_by_axis_W_per_m_K": {"a": 5.5, "b": 5.5, "c": 1.3}, "isotopically_pure_conductivity_W_per_m_K": 4.1, "conductivity_in_100_nm_grains_W_per_m_K": 3.4, "conductivity_by_axis_within_one_100_nm_grain_W_per_m_K": {"a": 4.6, "b": 4.6, "c": 1.1}, "frequency_below_which_heat_is_carried_in_100_nm_grains_cm-1": {"50%": 83, "90%": 161}, "percent_of_heat_by_the_lowest_three_branches_in_100_nm_grains": 41, "lattice_thermal_diffusivity_mm2_per_s": 1.3, "isochoric_heat_capacity_MJ_per_m3_K": 3.05, "heat_carriers": {"median_free_path_nm": 14, "median_speed_km_per_s": 2.8, "median_lifetime_ps": 4.4, "percent_of_heat_capacity_that_carries_half_the_heat": 1.5}, "heat_carriers_along_the_best_direction": {"median_speed_km_per_s": 2.4, "median_lifetime_ps": 4.3, "percent_of_heat_capacity_that_carries_half_the_heat": 1.0}, "heat_carriers_along_the_worst_direction": {"median_speed_km_per_s": 1.8, "median_lifetime_ps": 6.1, "percent_of_heat_capacity_that_carries_half_the_heat": 0.29}, "frequency_below_which_heat_is_carried_cm-1": {"50%": 80, "90%": 145}, "percent_of_heat_by_frequency_cm-1": {"0 to 25": 5, "25 to 50": 19, "50 to 75": 21, "75 to 100": 27, "100 to 125": 11, "125 to 150": 8, "150 to 175": 2, "175 to 200": 1, "200 to 225": 2, "over 225": 4}, "percent_of_heat_by_branch": {"1": 12, "2": 18, "3": 14, "4": 12, "5": 19, "6": 12, "7 to 60": 13}, "modes_that_carry_the_most_heat": [{"branch": 4, "at": "q = (1/9, 0, 1/5)", "equivalent_wavevectors": 12, "frequency_cm-1": 50, "speed_km_per_s": 5.3, "lifetime_ps": 8.3, "percent_of_heat": 5.0}, {"branch": 3, "at": "q = (1/9, 0, 0)", "equivalent_wavevectors": 6, "frequency_cm-1": 48, "speed_km_per_s": 5.8, "lifetime_ps": 10, "percent_of_heat": 4.4}, {"branch": 2, "at": "q = (1/9, 0, 0)", "equivalent_wavevectors": 6, "frequency_cm-1": 24, "speed_km_per_s": 2.8, "lifetime_ps": 38, "percent_of_heat": 3.9}, {"branch": 5, "at": "q = (2/9, 0, 1/5)", "equivalent_wavevectors": 12, "frequency_cm-1": 94, "speed_km_per_s": 5.2, "lifetime_ps": 5.8, "percent_of_heat": 2.5}, {"branch": 2, "at": "q = (1/9, 0, 1/5)", "equivalent_wavevectors": 12, "frequency_cm-1": 27, "speed_km_per_s": 2.7, "lifetime_ps": 13, "percent_of_heat": 2.0}, {"branch": 1, "at": "q = (1/9, 0, 1/5)", "equivalent_wavevectors": 12, "frequency_cm-1": 27, "speed_km_per_s": 2.5, "lifetime_ps": 13, "percent_of_heat": 1.8}, {"branch": 5, "at": "q = (1/9, 1/9, 0)", "equivalent_wavevectors": 6, "frequency_cm-1": 80, "speed_km_per_s": 5.1, "lifetime_ps": 7.3, "percent_of_heat": 1.7}, {"branch": 2, "at": "q = (1/9, 1/9, 0)", "equivalent_wavevectors": 6, "frequency_cm-1": 43, "speed_km_per_s": 3.0, "lifetime_ps": 20, "percent_of_heat": 1.7}], "heat_capacity_weighted_anharmonic_linewidth_percent_of_frequency": 2.7, "cubic_forces_at_classical_thermal_displacements_percent_of_harmonic": 20, "four_phonon_percent_of_heat_carrying_phonons_scattering": 16, "tunnelling_percent_of_conductivity": 10}, "ground_state": {"method": "r²SCAN", "program": "dft", "energy_above_hull_meV_per_atom": 0, "magnetic_order": "none"}, "notes_on_the_results": {"notes": ["The conductivity would be 20% higher without four-phonon scattering, and 1% lower in the relaxation-time approximation.", "Our own correction for the longest sound waves, which phono3py's mesh samples poorly, gives 8% of the conductivity.", "The grains' walls are taken to scatter every phonon. The conductivity in grains includes 0.42 W/(m K) of tunnelling, which was calculated again with the walls' scattering added to the modes' widths. The values by axis within one grain include tunnelling.", "Tunnelling isn't calculated again for the mean values without four-phonon scattering and with one isotope of each element, but is held at 0.42 W/(m K).", "By the fitted force constants, the lowest optical mode at Γ is 43 cm⁻¹, moving the atoms mostly perpendicular to c, with 48% of its kinetic energy on Pt, 28% on Te and 21% on O; and the lowest mode of the waves that double the cell, at A, is 30 cm⁻¹, moving the atoms mostly perpendicular to c, with 44% of its kinetic energy on Pt, 28% on Te and 21% on O. Under 40 cm⁻¹ the fit can be off by tens of cm⁻¹, and can hide a weak instability. A mode can be low because its atoms are heavy, so these shares needn't show which atom is held most loosely.", "A separate calculation of its harmonic spectrum, by frozen waves, found no imaginary mode at its own wavevectors."]}, "run_times": {"this_property": ["Drawing of randomly displaced supercells: 2 s on 4 vCPUs (AMD EPYC).", "r²SCAN single point, 58 runs: from 9 s (80 atoms, 4 k-points) to 36 s (100 atoms, 6 k-points) on 16 vCPUs, summing to 17 min.", "r²SCAN single point, 16 runs: from 16 s (60 atoms, 3 k-points) to 42 s (80 atoms, 3 k-points) on 4 vCPUs (Intel Xeon), summing to 7.3 min.", "r²SCAN DFPT permittivity and Born charges with their ground state (20 atoms, 75 k-points, further k-points of its own for the field's response): 22 s on 16 vCPUs (Intel Xeon).", "phono3py and FourPhonon, phonon Boltzmann transport with three-phonon scattering and randomly sampled four-phonon processes, after a fit of force constants to given forces (20 atoms, 405 three-phonon q-points): 8.2 min on 16 vCPUs (AMD EPYC).", "Together these used 7.3 vCPU-hours."]}}